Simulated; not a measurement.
{"formula": "SrCu4Sb2", "space_group": "P4_2/mnm", "property": "orbital make-up of the electronic states", "method": {"name": "r²SCAN, with Löwdin's projections of the states", "program": "our DFT code", "known_error": "In our tests on 61 crystals, our DFT code and VASP agreed within 0.05 eV on a centre and 1 point on a share nine times in ten, but another choice of orbitals often changes a share by 10 to 60% of itself, and typically moves a centre by 0.1 eV, or by 0.3 for an early metal's d and 0.7 for a metal's p."}, "notes": ["Our DFT code projects the states on free atoms' orbitals, made orthogonal by Löwdin's method, and our own script averages over energy, so counts and shares are approximate.", "A shell's centre is the mean energy of the middle 80% of its filled states, over all its element's atoms, and its marks are the means around their 10% and 90% points. Its count includes its share of the bonds, so a formally empty shell has one too.", "Energies are from the Fermi level, and states are counted down to −12 eV, or −17 for Sb 5s and Sb 5p. A shell may have gaps between its marks, so its centre is a mean and needn't be a level. Weight in a distant band can pull a mark far out, and the centre too.", "Densities of states are of both spins, and are converged to about 5%, except beside narrow peaks and in dips. Those at the Fermi level are averaged over about 0.1 eV, so beside a steep edge they take in its tail.", "The rest of the states lies in shells that aren't named, such as most elements' outer s, or in no orbital, as between the atoms. Most metals' empty p shells aren't projected on, so their neighbours' counts and shares take in part of that weight.", "The empty d shell of Sr is projected on for the shares, and not for the counts.", "The d shell of Sr is wide enough to take in part of the neighbours' states, so its weight at the Fermi level can be too high.", "These states are calculated without spin–orbit coupling, which would split Sb 5p."], "structure": {"cell": {"a": 8.098, "c": 4.075}, "sites": [["Sr", "2a", 0, 0, 0], ["Cu", "8i", 0.1367, 0.5768, 0], ["Sb", "4f", 0.2772, 0.2772, 0]], "relaxed_in": "r²SCAN", "starting_structure": "a guess, made by putting other elements into a known structure and scaling its cell"}, "values": {"filled_shells": {"Cu 3d": {"electrons_per_atom": 9.8, "centre_eV": -3.11, "lower_mark_eV": -4.2, "upper_mark_eV": -2.1}, "Sb 5s": {"electrons_per_atom": 1.7, "centre_eV": -9.83, "lower_mark_eV": -10.8, "upper_mark_eV": -4.3}, "Sb 5p": {"electrons_per_atom": 4.3, "centre_eV": -3.15, "lower_mark_eV": -5.7, "upper_mark_eV": -0.8}}, "states_at_the_fermi_level_per_eV_per_atom": 0.27, "mean_states_per_eV_per_atom_in_ranges_from_the_fermi_level": {"−1.5 to 0 eV": 0.43, "−0.3 to 0 eV": 0.24, "0 to 0.3 eV": 0.31, "0 to 1.5 eV": 0.27}, "shares_at_the_fermi_level_percent": {"Sb 5p": 35, "Cu 3d": 21, "Sr 4d": 10, "Sb 5s": 6, "the rest": 27}, "states_at_the_fermi_level_per_eV_per_atom_of_its_element": {"Sr 4d": 0.19, "Cu 3d": 0.1, "Sb 5s": 0.052, "Sb 5p": 0.33}}, "ground_state": {"method": "r²SCAN", "program": "our DFT code", "energy_above_hull_meV_per_atom": 116, "magnetic_order": "none"}, "notes_on_the_results": {"notes": ["Within 1.5 eV of the Fermi level the density of states, per eV and atom and averaged over about 0.1 eV, is highest (0.66) at −1.45 eV. Within 1.5 eV of the Fermi level it is lowest (0.18) at the upper end of that range.", "The remaining notes are on the crystal's structure and ground state.", "Another structure of this formula, one built by analogy with a form of SrAg₄Sb₂, in space group R-3m, lies 52 meV per atom below the crystal."]}, "run_times": {"this_property": ["Our DFT code, r²SCAN single point with density of states, 2 runs (14 atoms, 225 k-points, 1,024-point k-mesh for the density of states): 34 to 36 s each on 16 vCPUs (Intel Xeon).", "Of these, the runs added for the analysis of the shells (methods run: r²SCAN) used 9.6 vCPU-minutes.", "Of these, the runs added for the analysis of the Fermi level (methods run: r²SCAN) used 9.1 vCPU-minutes.", "A calculation may also rest on runs that weren't added for it."]}}